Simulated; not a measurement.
{"material": "P2₁/c La₂SiO₅(100) on Pnma SrGd₂O₄(001)", "family": "junctions of semiconductors and insulators", "design": {"substrate": "SrGd2O4", "film": "La2SiO5", "fit": 1}, "method": "One abrupt interface between two stoichiometric slabs in vacuum, at 0 K, with the film strained to the substrate. Indices are on the axes of each space group's standard setting. Each crystal was relaxed beforehand in r²SCAN+rVV10 in VASP. The learned potential PET-MAD ranked its faces and endings, and with D3 chose the arrangement, and but for magnetic metals and some other magnets set the film's thinning and inner displacements and each slab's far face, which DFT holds as they are. r²SCAN+rVV10 in our DFT code (PAW, 480 eV, dipole correction) relaxed up to 6 Å on each side of the interface, and the same atoms of each slab alone, for up to three pairs of endings. The values are those of the pair with the highest work of separation less the cost of its two cuts, which is the potential's less what the bare slabs gain in DFT. Band edges are those of the unstrained bulk crystals in HSE06, plus any spin–orbit shift from r²SCAN in VASP, lined up by the atoms' potentials in each slab's middle, and followed to the interface along any field there.", "check_against_measurements": {"summary": "The valence offsets were compared with published measurements on 103 pairs, whatever face was measured, and the conduction offsets on 40, many of them derived from measured gaps. They were 0.91 and 0.93 eV off (root mean square). Half of the valence offsets were within 0.38 eV, but 19 missed by over 1 eV, and the worst by 3.9 eV. Sorted afterwards, those with a face that is said to be made neutral by a partly filled plane, or with a warning of a field, did no better than predicting no change, and those with a gap of over 6 eV were about 1.2 eV off. The work and the dipole are unchecked. About a fifth of the library was added after this comparison: most of its magnets, ordered alloys and semimetals, every crystal of over 24 atoms, and those with Pr, Nd or a noble gas.", "properties": {"valence offset": {"bar": "missed, with a mean error in a change of 0.92 eV, against a bar of 0.35 and 1.76 for predicting no change", "least_change_taken_as_resolved": "0.95 eV"}, "conduction offset": {"bar": "missed, with a mean error in a change of 0.70 eV, against a bar of 0.35 and 1.42 for predicting no change", "least_change_taken_as_resolved": "0.95 eV"}}}, "known_limit": "Where our DFT code holds a lanthanide's 4f shell in the core, it uses pslibrary's PAW files with an added f projector. That projector was set by agreement with VASP, so a repeat in VASP isn't wholly independent.", "warnings": ["The 4f electrons of Gd are held in the core, as for a trivalent atom, by pslibrary's PAW files with an added f projector that was set by agreement with VASP.", "Only those faces of SrGd₂O₄ that have small cells were tried, so it may have one of lower energy.", "Only those faces of La₂SiO₅ that have small cells were tried, so it may have one of lower energy.", "Nothing tests how far the two crystals would react in time, or whether this interface could be grown. Other faces, endings or oxygen contents can give very different values."], "substrate": {"formula": "SrGd2O4", "space_group": "Pnma", "lattice_lengths_A": [10.054, 3.45, 11.98], "face": "(001)", "cells_in_the_ending": 1, "outer_planes_before_relaxing": "O, O at 0.4 Å, Sr at 0.8 Å, Gd₂ at 1.3 Å", "on_the_relaxed_bare_face": "each element's outermost atom lies at a depth of 0.0 Å for O, 0.8 Å for Sr and 0.9 Å for Gd", "hse06_gap_eV": 5.09, "r2scan_rvv10_gap_without_spin_orbit_coupling_eV": 4.07, "spin_orbit_coupling_included": true, "bare_ionisation_energy_eV": 6.23, "bare_electron_affinity_eV": 1.14}, "film": {"formula": "La2SiO5", "space_group": "P2_1/c", "lattice_lengths_A": [9.279, 7.502, 7.012], "face": "(100)", "cells_in_the_ending": 1, "outer_planes_before_relaxing": "La₂O₂, O₂ at 0.4 Å, Si₂O₂ at 1.0 Å, O₄ at 2.6 Å", "on_the_relaxed_bare_face": "each element's outermost atom lies at a depth of 0.0 Å for O, 0.1 Å for La and 0.7 Å for Si", "note": "The lattice lengths are the unstrained crystal's, and the bare levels the strained film's.", "hse06_gap_eV": 6.24, "r2scan_rvv10_gap_without_spin_orbit_coupling_eV": 5.07, "spin_orbit_coupling_included": true, "bare_ionisation_energy_eV": 6.15, "bare_electron_affinity_eV": -0.09}, "fit": "2 cells of La₂SiO₅(100) on 3 of SrGd₂O₄(001), with [011] along [100], in 104.1 Å² and 360 atoms; the film is strained by +3.2% and −4.1% in the plane and +0.8% along its normal", "values": {"valence_offset_eV": -0.96, "conduction_offset_eV": 0.19, "work_of_separation_J_per_m2": 1.11, "shortest_distance_across_A": 2.27, "interface_dipole_eV": -1.04, "alignment": "straddling (type I), with the lower conduction edge in SrGd₂O₄ and the higher valence edge in SrGd₂O₄"}, "standard_errors": {}, "definitions": {"valence_offset_eV": "The film's valence edge less the substrate's.", "conduction_offset_eV": "The film's conduction edge less the substrate's.", "work_of_separation_J_per_m2": "The energy to part the interface into two relaxed slabs, with the film still strained.", "shortest_distance_across_A": "The shortest distance between an atom of the substrate and one of the film.", "interface_dipole_eV": "How far joining raises the film's levels against the substrate's, from where a common vacuum level puts them."}, "search": ["the learned potential PET-MAD, with D3's dispersion, relaxed 32 placings, and has a work of separation of 1.16 J/m² for this one", "SrGd₂O₄ ends, before relaxing and in one cell of its face, in O, O at 0.4 Å, Sr at 0.8 Å, Gd₂ at 1.3 Å", "La₂SiO₅ ends, before relaxing and in one cell of its face, in La₂O₂, O₂ at 0.4 Å, Si₂O₂ at 1.0 Å, O₄ at 2.6 Å", "the potential has no spin, and was given Y in place of Gd"], "other_endings": [], "bonding": "shortest distance across 2.27 Å (La–O, the film's atom first); contacts within 1.17 times their covalent radii and 0.7 Å of both atoms' shortest: La–O 4.8 per nm² at 2.27–2.89 Å, O–Gd 2.9 per nm² at 2.46–2.71 Å, O–Sr 4.8 per nm² at 2.55–2.92 Å, Si–Sr 1.9 per nm² at 3.20–3.21 Å", "structure": {"cell_A": [[0.0, 10.054, 0.0], [-10.351, 0.0, 0.0], [0.0, 0.0, 64.0]], "symbols": "O O Sr Gd Gd O O O O Gd Gd Sr O O O O Sr Gd Gd O O O O Gd Gd Sr O O O O Sr Gd Gd O O O O Gd Gd Sr O O O O Sr Gd Gd O O O O Gd Gd Sr O O O O Sr Gd Gd O O O O Gd Gd Sr O O O O Sr Gd Gd O O O O Gd Gd Sr O O O O Sr Gd Gd O O O O Gd Gd Sr O O O O Sr Gd Gd O O O O Gd Gd Sr O O O O Sr Gd Gd O O O O Gd Gd Sr O O O O Sr Gd Gd O O O O Gd Gd Sr O O O O Sr Gd Gd O O O O Gd Gd Sr O O O O Sr Gd Gd O O O O Gd Gd Sr O O O O La La O O Si Si O O O O O O La La La La O O O O O O Si Si O O La La O O O O La La O O Si Si O O O O O O La La La La O O O O O O Si Si O O La La O O O O La La O O Si Si O O O O O O La La La La O O O O O O Si Si O O La La O O O O La La O O Si Si O O O O O O La La La La O O O O O O Si Si O O La La O O O O La La O O Si Si O O O O O O La La La La O O O O O O Si Si O O La La O O O O La La O O Si Si O O O O O O La La La La O O O O O O Si Si O O La La O O", "substrate_atoms": 168, "positions_from_the_learned_potential_A": [[-6.04, 5.3, 7.5], [-4.31, 2.18, 8.13], [-6.04, 7.5, 8.26], [-4.31, 4.38, 8.42], [-6.04, 0.98, 8.62], [-4.31, 9.36, 8.72], [-4.31, 6.48, 9.74], [-6.04, 3.81, 10.11], [-6.04, 0.71, 10.76], [-4.31, 9.22, 11.15], [-6.04, 5.78, 11.19], [-4.31, 2.59, 11.53], [-6.04, 7.95, 11.95], [-4.31, 5.13, 12.39], [-4.31, 0.11, 13.19], [-6.04, 2.87, 13.63], [-4.31, 7.54, 13.99], [-6.04, 0.75, 14.44], [-4.31, 4.19, 14.46], [-6.04, 5.76, 14.83], [-6.04, 8.74, 15.57], [-4.31, 1.31, 16.0], [-4.31, 4.3, 16.74], [-6.04, 5.86, 17.11], [-4.31, 9.31, 17.13], [-6.04, 2.51, 17.57], [-4.31, 7.18, 17.94], [-6.04, 9.95, 18.38], [-6.04, 4.92, 19.18], [-4.31, 2.15, 19.62], [-6.04, 7.54, 19.98], [-4.31, 4.28, 20.43], [-6.04, 0.83, 20.45], [-4.31, 9.33, 20.82], [-4.31, 6.34, 21.56], [-6.04, 3.72, 21.99], [-6.04, 0.73, 22.73], [-4.31, 9.22, 23.1], [-6.04, 5.77, 23.12], [-4.31, 2.51, 23.56], [-6.04, 7.9, 23.93], [-4.31, 5.13, 24.37], [-4.34, 0.24, 25.03], [-6.06, 2.94, 25.53], [-4.31, 7.48, 26.1], [-6.06, 0.8, 26.27], [-4.31, 4.15, 26.33], [-6.02, 5.55, 26.99], [-6.08, 8.82, 27.25], [-4.3, 1.58, 27.75], [-4.3, 4.34, 29.68], [-6.02, 5.94, 29.17], [-4.34, 9.34, 28.86], [-6.08, 2.31, 29.53], [-4.3, 7.19, 28.94], [-6.04, 10.05, 29.83], [-2.59, 5.3, 7.5], [-0.86, 2.18, 8.13], [-2.59, 7.5, 8.26], [-0.86, 4.38, 8.42], [-2.59, 0.98, 8.62], [-0.86, 9.36, 8.72], [-0.86, 6.48, 9.74], [-2.59, 3.81, 10.11], [-2.59, 0.71, 10.76], [-0.86, 9.22, 11.15], [-2.59, 5.78, 11.19], [-0.86, 2.59, 11.53], [-2.59, 7.95, 11.95], [-0.86, 5.13, 12.39], [-0.86, 0.11, 13.19], [-2.59, 2.87, 13.63], [-0.86, 7.54, 13.99], [-2.59, 0.75, 14.44], [-0.86, 4.19, 14.46], [-2.59, 5.76, 14.83], [-2.59, 8.74, 15.57], [-0.86, 1.31, 16.0], [-0.86, 4.3, 16.74], [-2.59, 5.86, 17.11], [-0.86, 9.31, 17.13], [-2.59, 2.51, 17.57], [-0.86, 7.18, 17.94], [-2.59, 9.95, 18.38], [-2.59, 4.92, 19.18], [-0.86, 2.15, 19.62], [-2.59, 7.54, 19.98], [-0.86, 4.28, 20.43], [-2.59, 0.83, 20.45], [-0.86, 9.33, 20.82], [-0.86, 6.34, 21.56], [-2.59, 3.72, 21.99], [-2.59, 0.73, 22.73], [-0.86, 9.22, 23.1], [-2.59, 5.77, 23.12], [-0.86, 2.51, 23.56], [-2.59, 7.9, 23.93], [-0.86, 5.13, 24.37], [-0.84, 0.21, 25.04], [-2.57, 2.95, 25.53], [-0.87, 7.52, 26.0], [-2.59, 0.8, 26.19], [-0.86, 4.16, 26.45], [-2.66, 5.56, 26.94], [-2.59, 8.92, 27.26], [-0.88, 1.42, 27.75], [-0.84, 4.29, 28.82], [-2.54, 5.97, 29.2], [-0.88, 9.38, 28.77], [-2.52, 2.5, 29.23], [-0.85, 7.24, 29.01], [-2.59, 0.18, 29.95], [-9.49, 5.3, 7.5], [-7.76, 2.18, 8.13], [-9.49, 7.5, 8.26], [-7.76, 4.38, 8.42], [-9.49, 0.98, 8.62], [-7.76, 9.36, 8.72], [-7.76, 6.48, 9.74], [-9.49, 3.81, 10.11], [-9.49, 0.71, 10.76], [-7.76, 9.22, 11.15], [-9.49, 5.78, 11.19], [-7.76, 2.59, 11.53], [-9.49, 7.95, 11.95], [-7.76, 5.13, 12.39], [-7.76, 0.11, 13.19], [-9.49, 2.87, 13.63], [-7.76, 7.54, 13.99], [-9.49, 0.75, 14.44], [-7.76, 4.19, 14.46], [-9.49, 5.76, 14.83], [-9.49, 8.74, 15.57], [-7.76, 1.31, 16.0], [-7.76, 4.3, 16.74], [-9.49, 5.86, 17.11], [-7.76, 9.31, 17.13], [-9.49, 2.51, 17.57], [-7.76, 7.18, 17.94], [-9.49, 9.95, 18.38], [-9.49, 4.92, 19.18], [-7.76, 2.15, 19.62], [-9.49, 7.54, 19.98], [-7.76, 4.28, 20.43], [-9.49, 0.83, 20.45], [-7.76, 9.33, 20.82], [-7.76, 6.34, 21.56], [-9.49, 3.72, 21.99], [-9.49, 0.73, 22.73], [-7.76, 9.22, 23.1], [-9.49, 5.77, 23.12], [-7.76, 2.51, 23.56], [-9.49, 7.9, 23.93], [-7.76, 5.13, 24.37], [-7.77, 0.22, 25.04], [-9.48, 2.95, 25.58], [-7.77, 7.51, 25.89], [-9.47, 0.83, 26.3], [-7.76, 4.11, 26.5], [-9.43, 5.68, 26.82], [-9.46, 8.84, 27.27], [-7.76, 1.46, 27.78], [-7.78, 4.31, 29.07], [-9.54, 5.89, 28.94], [-7.72, 9.26, 28.83], [-9.41, 2.4, 29.85], [-7.82, 7.13, 29.65], [-9.49, 9.98, 29.94], [-9.78, 8.72, 56.5], [-7.41, 5.93, 56.45], [-8.14, 0.34, 56.42], [-3.98, 9.42, 56.41], [-6.6, 8.59, 56.39], [-7.3, 2.87, 56.4], [-0.59, 7.84, 55.82], [-6.5, 7.07, 55.8], [-10.02, 1.81, 55.78], [-5.5, 1.17, 55.78], [-0.55, 8.21, 54.18], [-6.85, 7.04, 54.15], [-8.03, 0.41, 54.17], [-4.04, 9.29, 54.15], [-9.67, 2.08, 53.29], [-5.8, 0.83, 53.32], [-8.64, 8.53, 52.97], [-2.08, 9.88, 52.97], [-10.22, 0.12, 52.09], [-8.99, 6.38, 52.11], [-7.53, 2.37, 52.07], [-6.15, 8.82, 52.08], [-8.2, 8.75, 50.51], [-2.37, 9.45, 50.52], [-7.39, 2.78, 50.49], [-6.55, 8.66, 50.5], [-6.21, 7.17, 49.95], [-0.69, 7.59, 49.92], [-10.23, 9.95, 49.69], [-8.73, 6.39, 49.69], [-8.43, 2.02, 49.53], [-5.82, 9.74, 49.55], [-1.65, 0.67, 47.87], [-9.44, 8.03, 47.86], [-5.03, 7.82, 47.72], [-6.53, 1.33, 47.72], [-9.04, 0.55, 47.46], [-4.22, 0.13, 47.49], [-2.7, 9.96, 46.91], [-8.71, 9.1, 46.91], [-7.06, 9.02, 46.9], [-7.72, 3.29, 46.89], [-7.75, 5.35, 45.33], [-9.1, 8.97, 45.32], [-10.2, 2.58, 45.31], [-6.29, 1.33, 45.29], [-6.67, 9.2, 44.42], [-7.96, 2.93, 44.43], [-0.43, 0.64, 44.13], [-9.49, 6.91, 44.11], [-7.24, 7.26, 43.23], [-0.8, 8.51, 43.25], [-4.52, 9.52, 43.22], [-8.35, 0.87, 43.23], [-0.03, 0.82, 41.65], [-9.73, 6.55, 41.66], [-4.4, 9.93, 41.63], [-8.73, 0.73, 41.64], [-8.4, 9.29, 41.09], [-2.88, 9.71, 41.06], [-7.24, 7.05, 40.83], [-0.56, 8.51, 40.83], [-5.44, 9.17, 40.67], [-8.0, 1.81, 40.68], [-9.01, 7.82, 39.01], [-1.28, 0.1, 39.0], [-7.21, 9.94, 38.86], [-8.72, 3.45, 38.86], [-6.05, 7.7, 38.6], [-6.4, 2.25, 38.62], [-10.06, 7.05, 38.05], [-0.55, 1.17, 38.05], [-9.24, 1.09, 38.03], [-4.73, 0.39, 38.03], [-9.95, 7.45, 36.47], [-0.91, 1.03, 36.46], [-7.19, 9.78, 36.44], [-8.48, 3.48, 36.43], [-8.82, 1.32, 35.58], [-4.98, 10.0, 35.55], [-7.76, 7.79, 35.28], [-1.3, 8.99, 35.21], [-9.44, 9.43, 34.5], [-8.21, 5.64, 34.42], [-6.64, 1.62, 34.18], [-5.38, 7.65, 34.34], [-7.38, 8.09, 32.83], [-1.52, 8.67, 32.72], [-6.54, 2.18, 32.62], [-5.74, 7.81, 32.72], [-0.42, 1.4, 32.05], [-10.11, 6.95, 32.08], [-9.31, 9.47, 32.12], [-8.17, 5.62, 32.13], [-7.7, 1.65, 31.66], [-4.77, 8.97, 32.23], [-4.61, 3.69, 56.5], [-2.24, 0.9, 56.45], [-2.97, 5.37, 56.42], [-9.16, 4.39, 56.41], [-1.42, 3.56, 56.39], [-2.12, 7.9, 56.4], [-5.76, 2.82, 55.82], [-1.32, 2.05, 55.8], [-4.85, 6.84, 55.78], [-0.33, 6.2, 55.78], [-5.72, 3.19, 54.18], [-1.68, 2.01, 54.15], [-2.86, 5.43, 54.17], [-9.21, 4.26, 54.15], [-4.49, 7.11, 53.29], [-0.62, 5.86, 53.32], [-3.46, 3.5, 52.97], [-7.25, 4.85, 52.97], [-5.05, 5.14, 52.09], [-3.81, 1.35, 52.11], [-2.35, 7.4, 52.07], [-0.98, 3.79, 52.08], [-3.02, 3.72, 50.51], [-7.54, 4.42, 50.52], [-2.21, 7.81, 50.49], [-1.37, 3.64, 50.5], [-1.04, 2.14, 49.95], [-5.87, 2.56, 49.92], [-5.05, 4.93, 49.69], [-3.55, 1.36, 49.69], [-3.25, 7.04, 49.53], [-0.64, 4.71, 49.55], [-6.83, 5.7, 47.87], [-4.27, 3.0, 47.86], [-10.2, 2.79, 47.72], [-1.35, 6.35, 47.72], [-3.87, 5.57, 47.46], [-9.39, 5.15, 47.49], [-7.87, 4.93, 46.91], [-3.53, 4.07, 46.91], [-1.88, 3.99, 46.9], [-2.54, 8.32, 46.89], [-2.58, 0.32, 45.33], [-3.92, 3.94, 45.32], [-5.02, 7.61, 45.31], [-1.12, 6.36, 45.29], [-1.49, 4.17, 44.42], [-2.78, 7.96, 44.43], [-5.6, 5.66, 44.13], [-4.31, 1.88, 44.11], [-2.07, 2.23, 43.23], [-5.98, 3.48, 43.25], [-9.69, 4.49, 43.22], [-3.17, 5.89, 43.23], [-5.21, 5.84, 41.65], [-4.55, 1.52, 41.66], [-9.57, 4.91, 41.63], [-3.56, 5.76, 41.64], [-3.23, 4.26, 41.09], [-8.05, 4.68, 41.06], [-2.07, 2.02, 40.83], [-5.74, 3.48, 40.83], [-0.26, 4.14, 40.67], [-2.83, 6.83, 40.68], [-3.84, 2.79, 39.01], [-6.45, 5.13, 39.0], [-2.04, 4.91, 38.86], [-3.54, 8.48, 38.86], [-0.88, 2.67, 38.6], [-1.23, 7.28, 38.62], [-4.88, 2.03, 38.05], [-5.72, 6.2, 38.05], [-4.07, 6.12, 38.03], [-9.9, 5.41, 38.03], [-4.76, 2.41, 36.46], [-6.12, 6.04, 36.48], [-2.01, 4.71, 36.47], [-3.31, 8.49, 36.43], [-3.63, 6.32, 35.6], [-10.17, 5.03, 35.57], [-2.58, 2.77, 35.25], [-6.47, 4.0, 35.26], [-4.23, 4.38, 34.48], [-2.99, 0.59, 34.53], [-1.5, 6.55, 34.15], [-0.22, 2.94, 34.3], [-2.22, 3.1, 32.65], [-6.65, 3.84, 32.82], [-1.32, 7.03, 32.56], [-0.57, 2.89, 32.67], [-5.7, 6.4, 31.86], [-5.02, 2.1, 31.97], [-4.16, 4.5, 32.14], [-3.08, 0.45, 32.16], [-2.37, 6.23, 31.6], [-10.0, 3.94, 31.87]], "relaxed_positions_A": [[-6.04, 5.3, 7.5], [-4.31, 2.18, 8.13], [-6.04, 7.5, 8.26], [-4.31, 4.38, 8.42], [-6.04, 0.98, 8.62], [-4.31, 9.36, 8.72], [-4.31, 6.48, 9.74], [-6.04, 3.81, 10.11], [-6.04, 0.71, 10.76], [-4.31, 9.22, 11.15], [-6.04, 5.78, 11.19], [-4.31, 2.59, 11.53], [-6.04, 7.95, 11.95], [-4.31, 5.13, 12.39], [-4.31, 0.11, 13.19], [-6.04, 2.87, 13.63], [-4.31, 7.54, 13.99], [-6.04, 0.75, 14.44], [-4.31, 4.19, 14.46], [-6.04, 5.76, 14.83], [-6.04, 8.74, 15.57], [-4.31, 1.31, 16.0], [-4.31, 4.3, 16.74], [-6.04, 5.86, 17.11], [-4.31, 9.31, 17.13], [-6.04, 2.51, 17.57], [-4.31, 7.18, 17.94], [-6.04, 9.95, 18.38], [-6.04, 4.92, 19.18], [-4.31, 2.15, 19.62], [-6.04, 7.54, 19.98], [-4.31, 4.28, 20.43], [-6.04, 0.83, 20.45], [-4.31, 9.33, 20.82], [-4.31, 6.34, 21.56], [-6.04, 3.72, 21.99], [-6.04, 0.73, 22.73], [-4.31, 9.22, 23.1], [-6.04, 5.77, 23.12], [-4.31, 2.51, 23.56], [-6.04, 7.9, 23.93], [-4.31, 5.13, 24.37], [-4.38, 0.23, 25.09], [-6.05, 2.92, 25.42], [-4.32, 7.49, 26.16], [-6.05, 0.85, 26.4], [-4.32, 4.09, 26.39], [-6.08, 5.41, 27.18], [-6.11, 8.75, 27.3], [-4.29, 1.94, 27.68], [-4.27, 4.35, 29.85], [-6.02, 5.93, 29.35], [-4.36, 9.29, 29.12], [-6.11, 2.5, 29.59], [-4.29, 7.17, 29.03], [-6.14, 10.3, 29.62], [-2.59, 5.3, 7.5], [-0.86, 2.18, 8.13], [-2.59, 7.5, 8.26], [-0.86, 4.38, 8.42], [-2.59, 0.98, 8.62], [-0.86, 9.36, 8.72], [-0.86, 6.48, 9.74], [-2.59, 3.81, 10.11], [-2.59, 0.71, 10.76], [-0.86, 9.22, 11.15], [-2.59, 5.78, 11.19], [-0.86, 2.59, 11.53], [-2.59, 7.95, 11.95], [-0.86, 5.13, 12.39], [-0.86, 0.11, 13.19], [-2.59, 2.87, 13.63], [-0.86, 7.54, 13.99], [-2.59, 0.75, 14.44], [-0.86, 4.19, 14.46], [-2.59, 5.76, 14.83], [-2.59, 8.74, 15.57], [-0.86, 1.31, 16.0], [-0.86, 4.3, 16.74], [-2.59, 5.86, 17.11], [-0.86, 9.31, 17.13], [-2.59, 2.51, 17.57], [-0.86, 7.18, 17.94], [-2.59, 9.95, 18.38], [-2.59, 4.92, 19.18], [-0.86, 2.15, 19.62], [-2.59, 7.54, 19.98], [-0.86, 4.28, 20.43], [-2.59, 0.83, 20.45], [-0.86, 9.33, 20.82], [-0.86, 6.34, 21.56], [-2.59, 3.72, 21.99], [-2.59, 0.73, 22.73], [-0.86, 9.22, 23.1], [-2.59, 5.77, 23.12], [-0.86, 2.51, 23.56], [-2.59, 7.9, 23.93], [-0.86, 5.13, 24.37], [-0.85, 0.19, 25.1], [-2.54, 2.96, 25.47], [-0.89, 7.54, 26.0], [-2.61, 0.83, 26.22], [-0.87, 4.15, 26.47], [-2.65, 5.57, 27.02], [-2.66, 8.94, 27.37], [-0.91, 1.51, 27.77], [-0.8, 4.31, 28.91], [-2.52, 5.95, 29.31], [-0.91, 9.45, 28.83], [-2.54, 2.56, 29.26], [-0.84, 7.3, 29.19], [-2.6, 0.31, 30.02], [-9.49, 5.3, 7.5], [-7.76, 2.18, 8.13], [-9.49, 7.5, 8.26], [-7.76, 4.38, 8.42], [-9.49, 0.98, 8.62], [-7.76, 9.36, 8.72], [-7.76, 6.48, 9.74], [-9.49, 3.81, 10.11], [-9.49, 0.71, 10.76], [-7.76, 9.22, 11.15], [-9.49, 5.78, 11.19], [-7.76, 2.59, 11.53], [-9.49, 7.95, 11.95], [-7.76, 5.13, 12.39], [-7.76, 0.11, 13.19], [-9.49, 2.87, 13.63], [-7.76, 7.54, 13.99], [-9.49, 0.75, 14.44], [-7.76, 4.19, 14.46], [-9.49, 5.76, 14.83], [-9.49, 8.74, 15.57], [-7.76, 1.31, 16.0], [-7.76, 4.3, 16.74], [-9.49, 5.86, 17.11], [-7.76, 9.31, 17.13], [-9.49, 2.51, 17.57], [-7.76, 7.18, 17.94], [-9.49, 9.95, 18.38], [-9.49, 4.92, 19.18], [-7.76, 2.15, 19.62], [-9.49, 7.54, 19.98], [-7.76, 4.28, 20.43], [-9.49, 0.83, 20.45], [-7.76, 9.33, 20.82], [-7.76, 6.34, 21.56], [-9.49, 3.72, 21.99], [-9.49, 0.73, 22.73], [-7.76, 9.22, 23.1], [-9.49, 5.77, 23.12], [-7.76, 2.51, 23.56], [-9.49, 7.9, 23.93], [-7.76, 5.13, 24.37], [-7.75, 0.22, 25.12], [-9.54, 2.95, 25.45], [-7.78, 7.5, 25.88], [-9.48, 0.89, 26.32], [-7.76, 4.03, 26.43], [-9.4, 5.67, 26.91], [-9.48, 8.85, 27.31], [-7.8, 1.95, 27.68], [-7.82, 4.43, 29.83], [-9.54, 5.92, 29.05], [-7.78, 9.19, 28.86], [-9.42, 2.47, 30.02], [-7.81, 7.22, 29.8], [-9.48, 10.07, 29.98], [-9.73, 8.75, 56.59], [-7.36, 5.96, 56.54], [-8.09, 0.37, 56.51], [-3.93, 9.44, 56.5], [-6.55, 8.62, 56.48], [-7.25, 2.9, 56.49], [-0.54, 7.87, 55.91], [-6.45, 7.1, 55.88], [-9.97, 1.84, 55.87], [-5.45, 1.2, 55.87], [-0.5, 8.24, 54.27], [-6.8, 7.06, 54.24], [-7.98, 0.44, 54.26], [-3.99, 9.32, 54.24], [-9.62, 2.11, 53.38], [-5.75, 0.86, 53.41], [-8.59, 8.56, 53.06], [-2.03, 9.9, 53.06], [-10.17, 0.15, 52.17], [-8.94, 6.41, 52.19], [-7.47, 2.4, 52.16], [-6.1, 8.85, 52.16], [-8.15, 8.78, 50.6], [-2.32, 9.48, 50.61], [-7.34, 2.81, 50.58], [-6.5, 8.69, 50.59], [-6.16, 7.19, 50.04], [-0.64, 7.61, 50.01], [-10.18, 9.98, 49.78], [-8.68, 6.42, 49.78], [-8.38, 2.04, 49.62], [-5.77, 9.76, 49.63], [-1.6, 0.7, 47.96], [-9.39, 8.06, 47.95], [-4.98, 7.84, 47.8], [-6.48, 1.35, 47.81], [-8.99, 0.57, 47.55], [-4.17, 0.16, 47.57], [-2.64, 9.99, 47.0], [-8.66, 9.13, 46.99], [-7.01, 9.05, 46.98], [-7.67, 3.32, 46.97], [-7.7, 5.37, 45.42], [-9.05, 9.0, 45.4], [-10.15, 2.61, 45.4], [-6.24, 1.36, 45.38], [-6.62, 9.23, 44.51], [-7.91, 2.96, 44.52], [-0.38, 0.66, 44.21], [-9.44, 6.94, 44.2], [-7.19, 7.28, 43.32], [-0.75, 8.54, 43.34], [-4.46, 9.54, 43.3], [-8.29, 0.89, 43.32], [0.02, 0.85, 41.74], [-9.68, 6.57, 41.75], [-4.35, 9.96, 41.72], [-8.68, 0.76, 41.73], [-8.35, 9.32, 41.17], [-2.83, 9.74, 41.15], [-7.19, 7.08, 40.92], [-0.51, 8.54, 40.92], [-5.39, 9.2, 40.76], [-7.95, 1.83, 40.77], [-8.96, 7.85, 39.1], [-1.23, 0.13, 39.09], [-7.16, 9.97, 38.94], [-8.67, 3.48, 38.94], [-6.0, 7.72, 38.69], [-6.35, 2.28, 38.71], [-10.01, 7.08, 38.14], [-0.49, 1.2, 38.13], [-9.19, 1.12, 38.12], [-4.68, 0.41, 38.11], [-9.88, 7.48, 36.55], [-0.87, 1.04, 36.55], [-7.16, 9.75, 36.54], [-8.43, 3.49, 36.52], [-8.78, 1.32, 35.67], [-4.94, 10.04, 35.68], [-7.69, 7.81, 35.26], [-1.24, 9.01, 35.3], [-9.38, 9.44, 34.54], [-8.14, 5.64, 34.52], [-6.57, 1.59, 34.32], [-5.18, 7.85, 34.23], [-7.28, 8.16, 32.83], [-1.5, 8.66, 32.8], [-6.5, 2.12, 32.75], [-5.66, 7.86, 32.62], [-0.42, 1.36, 32.19], [-10.08, 6.95, 32.16], [-9.27, 9.46, 32.16], [-8.15, 5.54, 32.14], [-7.7, 1.56, 31.85], [-4.74, 8.88, 31.77], [-4.56, 3.72, 56.59], [-2.19, 0.93, 56.54], [-2.92, 5.4, 56.51], [-9.11, 4.42, 56.5], [-1.37, 3.59, 56.48], [-2.07, 7.93, 56.49], [-5.71, 2.84, 55.91], [-1.27, 2.07, 55.88], [-4.8, 6.87, 55.87], [-0.27, 6.23, 55.87], [-5.67, 3.21, 54.27], [-1.62, 2.04, 54.24], [-2.8, 5.46, 54.26], [-9.16, 4.29, 54.24], [-4.44, 7.14, 53.38], [-0.57, 5.88, 53.41], [-3.41, 3.53, 53.06], [-7.2, 4.88, 53.06], [-5.0, 5.17, 52.17], [-3.76, 1.38, 52.19], [-2.3, 7.42, 52.16], [-0.93, 3.82, 52.16], [-2.97, 3.75, 50.6], [-7.49, 4.45, 50.61], [-2.16, 7.84, 50.58], [-1.32, 3.66, 50.59], [-0.99, 2.17, 50.04], [-5.81, 2.59, 50.01], [-5.0, 4.95, 49.78], [-3.5, 1.39, 49.78], [-3.2, 7.07, 49.62], [-0.59, 4.74, 49.63], [-6.78, 5.72, 47.96], [-4.21, 3.03, 47.95], [-10.15, 2.82, 47.8], [-1.3, 6.38, 47.81], [-3.82, 5.6, 47.55], [-9.34, 5.18, 47.57], [-7.82, 4.96, 47.0], [-3.48, 4.1, 46.99], [-1.83, 4.02, 46.98], [-2.49, 8.34, 46.97], [-2.53, 0.35, 45.42], [-3.87, 3.97, 45.4], [-4.97, 7.64, 45.4], [-1.07, 6.39, 45.38], [-1.44, 4.2, 44.51], [-2.73, 7.98, 44.52], [-5.55, 5.69, 44.21], [-4.26, 1.91, 44.2], [-2.02, 2.26, 43.32], [-5.93, 3.51, 43.34], [-9.64, 4.52, 43.3], [-3.12, 5.92, 43.32], [-5.16, 5.87, 41.74], [-4.5, 1.55, 41.75], [-9.52, 4.93, 41.72], [-3.51, 5.79, 41.73], [-3.18, 4.29, 41.17], [-8.0, 4.71, 41.15], [-2.01, 2.05, 40.92], [-5.69, 3.51, 40.92], [-0.21, 4.17, 40.76], [-2.78, 6.86, 40.77], [-3.79, 2.82, 39.1], [-6.4, 5.15, 39.09], [-1.99, 4.94, 38.94], [-3.49, 8.51, 38.94], [-0.83, 2.7, 38.69], [-1.18, 7.31, 38.71], [-4.83, 2.05, 38.14], [-5.67, 6.23, 38.13], [-4.02, 6.14, 38.12], [-9.85, 5.44, 38.11], [-4.72, 2.44, 36.55], [-6.05, 6.12, 36.54], [-1.98, 4.74, 36.56], [-3.25, 8.51, 36.53], [-3.59, 6.35, 35.68], [-10.11, 5.06, 35.65], [-2.55, 2.77, 35.38], [-6.44, 4.02, 35.35], [-4.2, 4.41, 34.6], [-2.97, 0.58, 34.62], [-1.44, 6.57, 34.28], [-0.19, 2.92, 34.45], [-2.22, 3.06, 32.82], [-6.61, 3.78, 32.93], [-1.28, 7.02, 32.67], [-0.57, 2.86, 32.83], [-5.67, 6.35, 31.92], [-5.0, 2.02, 32.07], [-4.14, 4.47, 32.26], [-3.02, 0.44, 32.27], [-2.35, 6.2, 31.75], [-10.03, 3.93, 32.02]], "largest_force_eV_per_A": 0.078}, "run_times": ["structure search with the learned potential PET-MAD and D3 (360 atoms): 972 s on 16 vCPUs (AMD EPYC).", "r²SCAN+rVV10 potentials and edges of a bulk crystal in our DFT code (28 atoms): 7 s on 16 vCPUs (AMD EPYC).", "HSE06 band edges of a bulk crystal in our DFT code (28 atoms): 85 s on 60 vCPUs (AMD EPYC).", "r²SCAN+rVV10 potentials and edges of a bulk crystal in our DFT code (32 atoms): 19 s on 16 vCPUs (Intel Xeon).", "HSE06 band edges of a bulk crystal in our DFT code (32 atoms): 12 s on 60 vCPUs (AMD EPYC).", "r²SCAN+rVV10 relaxation of a slab in our DFT code, 2 runs (360 atoms): 3,296 to 4,834 s each on 60 vCPUs (Intel Xeon).", "r²SCAN+rVV10 single point of a slab in our DFT code (360 atoms): 1,457 s on 60 vCPUs (Intel Xeon).", "r²SCAN+rVV10 relaxation of a slab in our DFT code (168 atoms): 1,116 s on 16 vCPUs (AMD EPYC).", "r²SCAN+rVV10 single point of a slab in our DFT code (168 atoms): 515 s on 16 vCPUs (Intel Xeon).", "r²SCAN+rVV10 relaxation of a slab in our DFT code (192 atoms): 206 s on 16 vCPUs (Intel Xeon).", "r²SCAN+rVV10 single point of a slab in our DFT code (192 atoms): 90 s on 16 vCPUs (Intel Xeon)."]}